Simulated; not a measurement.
{"property": "nucleation of a metal on a surface: a small cluster, flat against heaped", "metal": "Ru", "atoms": 4, "substrate": "bare wurtzite ZnO(10-10)", "series": ["Ru clusters on bare wurtzite ZnO(10-10), by the number of atoms", "Clusters of 4 atoms on bare wurtzite ZnO(10-10), by the metal", "Clusters of 4 Ru atoms, by the substrate"], "slab": "The slab was cut from the bulk crystal, with 4 bilayers, of which the lowest 2 are held. Its back is bare and relaxed. Its cell has 128 atoms.", "method": "Plane-wave PAW DFT, with a dipole correction, a 2×2 k-mesh shifted off Γ and 0.03 eV of Gaussian smearing, from which the energies are extrapolated to none. r²SCAN+rVV10 (cutoff 570 eV) chose the structures. PBEsol (510 eV) and rev-vdW-DF2 (510 eV) relaxed those again wherever they give a value, with no wider search. All are on r²SCAN+rVV10's lattice. HSE06+D3(BJ) (510 eV) gives single points on r²SCAN+rVV10's structures. In the DFT code each final energy had a search for lower electronic states with collinear spins, which doesn't try every magnetic order. There is no spin–orbit, zero-point or thermal term, and no vibrations were calculated. The free atom is in each method's lowest state, which needn't be the real atom's.", "search": "The learned potentials PET-MAD-S v1.6.0 and PET-OMat-S v1.0.0 (with D3) and a third one relaxed 450 random, grown and altered starts, and any that split or came within 4.3 Å of its periodic image was dropped. r²SCAN+rVV10 at 450 eV on a 1×1 k-mesh shifted off Γ began to relax 21 of their low structures, and went on with 8, of which 3 had the full settings. A potential also chose some of the relaxations' steps, but every structure here ends on DFT's own forces (at most 0.06 eV/Å, or 0.08 in the other relaxed methods). In PBEsol the lone adatom is a lower one, at another site or spin than the one that is printed, from a separate search for its diffusion in the same cell. The clusters had no such search, so that is left out of the agreement on the binding's sign.", "definitions": "A cluster is heaped if an atom sits on top of others, or stands over 1.2 Å above one and clearly further from the slab, so an upright one counts. Any other is called flat, and can be tilted, puckered or even three-dimensional. Either may be a saddle. One under which a bond of the slab has parted counts apart, as reacted. Reactions, alloying and defects weren't searched for. But for their difference, the energies are of the lower of flat and heaped, and a positive binding is a gain.", "known_errors": "This method missed our own marks against measurements. In r²SCAN+rVV10, dimers' binding on metals had a median error of 47% (0.09 eV; always guessing the measured median gives 34%), too strong in 6 of 14, with the right sign in 10 of 11 changes over 0.1 eV. Lone atoms' binding, nearly all on metals, had a median error of 26% (0.53 eV; always guessing the measured median gives 15%), too strong in 21 of 26, with the right sign in 48 of 62 changes over 0.1 eV. Whether the flat cluster of six is the lower gave the observed wetting in 50 of 59 pairs, and wrongly said 'wets' in 9 and 'does not wet' in 0, while guessing that metals alone are wetted gets 50. No nitride, silica or passivated face was among these. A search of twice the effort from another seed, on 25 random pairs of this sort, ended over 0.1 eV lower for 8 of 129 structures and as much higher for 1 (by at most 1.2 eV, or 11% of that one's binding against free atoms). It found 6 forms that the first hadn't, and missed 3. With a denser mesh (and a metal one layer thicker) or a wider sheet, the binding per atom of 12 clusters of four against free atoms moved by at most 0.09 eV (2%). Heaped less flat moved by at most 0.11 eV (10% of its mean size), but for one case whose new search missed the lowest heap, by 2.0 eV.", "doubts": ["Some of these results are doubtful; see the notes after them."], "energies_eV": {"heaped less flat, for the whole cluster (positive if flat is lower)": {"r²SCAN+rVV10": 0.13, "PBEsol": 0.39, "rev-vdW-DF2": 0.49, "HSE06+D3(BJ)": -0.02}, "binding per atom, against lone adatoms": {"r²SCAN+rVV10": 1.62, "PBEsol": 2.3, "rev-vdW-DF2": 2.08, "HSE06+D3(BJ)": 1.38}, "binding of the last atom, against a lone adatom": {"r²SCAN+rVV10": 2.03, "PBEsol": 3.43, "rev-vdW-DF2": 3.01}, "energy per atom over the bulk metal": {"r²SCAN+rVV10": 2.7, "PBEsol": 2.89, "rev-vdW-DF2": 2.7}, "binding per atom, against free atoms": {"r²SCAN+rVV10": 3.97, "PBEsol": 4.87, "rev-vdW-DF2": 4.46, "HSE06+D3(BJ)": 3.35}, "binding against two clusters, of 2 and 2 atoms": {"r²SCAN+rVV10": 2.13, "PBEsol": 2.92, "rev-vdW-DF2": 2.4, "HSE06+D3(BJ)": 1.84}}, "agreement_on_the_sign": {"heaped less flat, for the whole cluster (positive if flat is lower)": "too close to tell, as a value is within 0.05 eV of zero", "binding per atom, against lone adatoms": "all 3 methods agree"}, "changes_of_form": ["The methods' values for the flat cluster are of unlike magnetic states, whose atoms' moments sum to 6.7 μB in r²SCAN+rVV10, 2.6 μB in PBEsol, 2.7 μB in rev-vdW-DF2 and 6.9 μB in HSE06+D3(BJ)."], "structures_in_r²SCAN+rVV10": {"surface_cell_ang": [[12.9, 0.0], [0.0, 10.39]], "flat": {"shape": "planar", "raised_atoms": 0, "distances_between_neighbours_ang": [2.22, 2.27, 2.4, 2.4, 3.28, 3.29], "each_atom's_nearest_in_the_slab_ang": ["O 2.18", "O 2.18", "O 2.16", "O 2.16"], "heights_over_the_clean_slab's_highest_atom_but_H_ang": [1.65, 1.65, 1.97, 1.97], "largest_move_of_a_slab_atom_but_H_ang": 0.33, "bader_charge_e": 0.84, "atoms'_Hirshfeld_moments_muB": [1.5, 1.5, 1.9, 1.9], "moment_of_the_cell_muB": 7.2, "work_function_eV": 3.96, "binding_within_the_cluster_lifted_off_and_frozen_eV": 10.14, "binding_of_that_frozen_cluster_to_the_slab_eV": 5.73, "distance_to_its_periodic_image_ang": 8.0, "atoms_from_its_middle_ang": ["Ru -1.11 -1.19 -0.16", "Ru 1.11 -1.19 -0.16", "Ru -1.14 1.19 0.16", "Ru 1.14 1.19 0.16"], "nearest_slab_atoms_ang": ["O -1.59 2.27 -1.66", "O 1.60 2.27 -1.65", "O -1.62 -2.70 -1.65", "O 1.62 -2.70 -1.65", "Zn 1.60 0.34 -2.17", "Zn -1.60 0.34 -2.17", "Zn 0.00 -2.13 -2.71", "O 0.00 -0.21 -3.10"]}, "heaped": {"shape": "three-dimensional", "raised_atoms": 1, "distances_between_neighbours_ang": [2.26, 2.29, 2.43, 2.44, 2.56, 3.08], "each_atom's_nearest_in_the_slab_ang": ["O 2.38, Zn 2.49, Zn 2.71", "O 2.12", "O 2.13", "Zn 3.68"], "heights_over_the_clean_slab's_highest_atom_but_H_ang": [1.9, 1.65, 1.68, 3.55], "largest_move_of_a_slab_atom_but_H_ang": 0.56, "bader_charge_e": 0.53, "atoms'_Hirshfeld_moments_muB": [1.6, 1.4, 1.2, 1.8], "moment_of_the_cell_muB": 6.0, "highest_filled_and_lowest_empty_level_on_the_mesh_from_the_vacuum_eV": [-4.18, -3.89], "binding_within_the_cluster_lifted_off_and_frozen_eV": 9.78, "binding_of_that_frozen_cluster_to_the_slab_eV": 5.96, "distance_to_its_periodic_image_ang": 8.0, "atoms_from_its_middle_ang": ["Ru -0.48 1.56 -0.29", "Ru 1.22 -1.00 -0.55", "Ru -1.07 -0.80 -0.52", "Ru 0.33 0.24 1.36"], "nearest_slab_atoms_ang": ["O 1.73 -2.27 -2.15", "O -1.55 -2.14 -2.11", "O -1.43 2.83 -2.06", "Zn -1.54 0.89 -2.45", "Zn 1.55 1.07 -2.02", "Zn 0.14 -1.48 -3.10", "O 1.70 2.97 -2.20", "Zn 3.35 -1.53 -3.04", "O 0.12 0.42 -3.39"]}}, "states_in_HSE06+D3(BJ)": {"flat": {"moment_of_the_cell_muB": 8.0, "highest_filled_and_lowest_empty_level_on_the_mesh_from_the_vacuum_eV": [-3.56, -3.41]}, "heaped": {"moment_of_the_cell_muB": 6.0, "highest_filled_and_lowest_empty_level_on_the_mesh_from_the_vacuum_eV": [-4.37, -3.47]}, "clean slab": {"band_edges_from_the_vacuum_on_a_2x2_mesh_through_Gamma_eV": [-6.7, -4.17]}, "D3's_part_of_heaped_less_flat_which_can_jump_with_coordination_eV": 0.36}, "lone_adatom": {"binding_against_the_free_atom_eV": {"r²SCAN+rVV10": 2.35, "PBEsol": 2.58, "rev-vdW-DF2": 2.37, "HSE06+D3(BJ)": 1.97}, "in_r²SCAN+rVV10": {"each_atom's_nearest_in_the_slab_ang": ["O 2.29, O 2.29, Zn 2.62"], "heights_over_the_clean_slab's_highest_atom_but_H_ang": [1.26], "largest_move_of_a_slab_atom_but_H_ang": 0.44, "bader_charge_e": 0.42, "atoms'_Hirshfeld_moments_muB": [3.3], "moment_of_the_cell_muB": 4.0, "highest_filled_and_lowest_empty_level_on_the_mesh_from_the_vacuum_eV": [-4.92, -4.07]}}, "free_atom's_unpaired_electrons": {"r²SCAN+rVV10": 4.0, "PBEsol": 4.0, "rev-vdW-DF2": 4.0, "HSE06+D3(BJ)": 4.0}, "bulk_metal_cohesive_energy_eV": {"r²SCAN+rVV10": 6.67, "PBEsol": 7.77, "rev-vdW-DF2": 7.16}, "clean_slab_in_r²SCAN+rVV10": {"band_edges_from_the_vacuum_on_a_2x2_mesh_through_Gamma_eV": [-5.91, -4.65]}, "other_runs": "Those of the lone adatom, the clean slab and the other references are in this pair's record of two atoms, and each smaller cluster's in its own.", "notes_on_the_results": {"doubts": ["With 1 and 2 Ru a reacted structure lies lower in r²SCAN+rVV10, so the intact ones that the energies use are only metastable.", "The program questioned the state or energy of the flat cluster in HSE06+D3(BJ) (gap_may_close) and the heaped cluster in HSE06+D3(BJ) (dispersion_reference_change)."]}, "run_times": ["relaxations with a learned potential, and not DFT, 5 runs (132 atoms): 1 to 17 s each on one shared H100.", "search for a cluster's structures on the learned potential PET-MAD-S v1.6.0 (132 atoms): 1,068 s on 8 vCPUs (AMD EPYC).", "search for a cluster's structures on the learned potential PET-OMat-S v1.0.0 (132 atoms): 406 s on 8 vCPUs (Intel Xeon).", "r²SCAN+rVV10 points of a first look at a cluster, in the DFT code, 8 runs (132 atoms): 561 to 1,657 s each on 8 vCPUs (AMD EPYC, Intel Xeon).", "r²SCAN+rVV10 points of a first look at a cluster (first steps chosen on PET-MAD-S v1.6.0, corrected to them), in the DFT code, 7 runs (132 atoms): 482 to 978 s each on 8 vCPUs (AMD EPYC, Intel Xeon).", "r²SCAN+rVV10 points of a first look at a cluster (first steps chosen on PET-OMat-S v1.0.0, corrected to them), in the DFT code, 6 runs (132 atoms): 409 to 1,224 s each on 8 vCPUs (AMD EPYC, Intel Xeon).", "r²SCAN+rVV10 points that relax a cluster (first steps chosen on PET-MAD-S v1.6.0, corrected to them), in the DFT code, 5 runs (132 atoms): 199 to 1,544 s each on 8 vCPUs (AMD EPYC, Intel Xeon).", "r²SCAN+rVV10 points that relax a cluster, in the DFT code, 3 runs (132 atoms): 251 to 411 s each on 8 vCPUs (AMD EPYC, Intel Xeon).", "r²SCAN+rVV10 points that relax a cluster, with the search for lower states (first steps chosen on PET-MAD-S v1.6.0, corrected to them), in the DFT code, 3 runs (132 atoms): 857 to 2,079 s each on 16 vCPUs (AMD EPYC).", "PBEsol points that relax a cluster, with the search for lower states (first steps chosen on PET-MAD-S v1.6.0, corrected to them), in the DFT code, 2 runs (132 atoms): 636 to 1,518 s each on 16 vCPUs (AMD EPYC, Intel Xeon).", "rev-vdW-DF2 points that relax a cluster, with the search for lower states (first steps chosen on PET-MAD-S v1.6.0, corrected to them), in the DFT code, 2 runs (132 atoms): 1,239 to 1,897 s each on 16 vCPUs (Intel Xeon).", "HSE06+D3(BJ) single point of a cluster on its slab, with the search for lower states, in the DFT code, 2 runs (132 atoms): 319 to 459 s each on one H200.", "r²SCAN+rVV10 single points of a cluster lifted off its slab, with the search for lower states, in the DFT code, 2 runs (4 atoms): 204 to 264 s each on 8 vCPUs (AMD EPYC)."]}